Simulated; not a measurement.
{"material": "amorphous SiO₂ on 4H-SiC(000-1), slab 2 of 3", "what": "A dielectric film's permittivity, and the inverse capacitance of its ideal interface, calculated in r²SCAN+rVV10", "check_against_measurements": "Neither the interface capacitance nor the permittivity was checked against measurements on such a channel. On six capacitors the same method's interface capacitance failed its check, doing worse than guessing. So it is only this model interface's, and shouldn't be taken for a real device's.", "starting_cell": "A slab has 16 Å of the channel, at r²SCAN's lattice from VASP, under 13 Å of the insulator, in a cell of 57 Å² with vacuum on both sides. Hydrogen closes the channel's back, and one of its deep planes is held. The film is one small network of tetrahedra, which stands in for the glass but repeats with the cell. Its own bonds all join a cation to an anion, hydrogen closes its top, and the interface is abrupt, with no interlayer. The channel has 7 cut bonds. By our own rule, those of its less electronegative atoms go to the film's anions, and any others to its cations. 16 networks were annealed by switching bonds under a model of springs. The learned potential PET-MAD relaxed 12 of low energy, of which 3 kept their bonds. r²SCAN in our DFT code (PAW, 500 eV) relaxed the lowest 3 of those to 0.04 eV/Å. The runs that made it aren't among those below.", "relaxation": "r²SCAN+rVV10 in our DFT code relaxed that cell again, to 0.01 eV/Å, on r²SCAN's lattice, at which it leaves the channel in slight tension (about 0.6% in Ge), with no spin and with only its lowest 3 Å held. No atom moved more than 1.36 Å. It wasn't searched for unstable modes.", "warnings": ["The channel is only about 2 to 3 nm thick, so it is a quantum well and not a wafer's inversion layer. The inverse capacitance includes the carriers' depth in it, and so depends on its thickness, on their sign and density, and on whether the interface holds them. In many such cells they spread through the whole well.", "The k-mesh is too coarse to resolve the subbands away from Γ, or any other valleys, and there is no spin–orbit coupling. Neither effect was tested.", "So small a cell of a glass gives only rough values."], "definitions": "The permittivity is along the film's normal. For a film of thickness t, 1/C per area is t/(ε ε₀) plus this one interface's inverse capacitance, and a capacitor's other interface adds its own. t counts from an arbitrary plane between the two sides, at the height 24.27 Å in the structure below, and each Å by which that plane is moved into the film adds 11.29/ε m²/F. A negative value only means that the film acts thinner than t. The added oxide thickness is the same quantity in Å of SiO₂. The channel's quantum capacitance is left out, and is a further term in series, which can be far larger.", "with_relaxed_ions": {"method": "r²SCAN+rVV10, on 4×4 k-points with 0.026 eV of Fermi–Dirac smearing. A charged sheet over the film draws in 3×10¹² holes per cm², and the values come from a straight line through the potential's change in the film. The ions relax in its field, at 0 K, with the film free along its normal and in shear but clamped in its plane. Constant forces cancel those that the first relaxation left.", "program": "Our DFT code (PAW, 500 eV)", "known_error": "The inverse capacitance depends on the model by several m²/F. Two of CaF₂ on Si(111), with 20 and 30 Å of Si, differ by 3.2. Four of SiO₂ on Si(001), with different bonding, were nearly 5 apart in a trial, which missed our bar of 2.9. The permittivity's error is unknown here. In thicker, unstrained crystalline films on metals it was a median of 4% from measurements, but four of five above 30 were 18 to 110% too high.", "warnings": ["Some of these results are doubtful; see the notes after them."], "why_null": "The film is too thin or uneven for one permittivity, which varies by 12% in its middle. The inverse capacitance's own estimated error is 2.8 m²/F. This polar slab has a field of its own, stronger than the gate's. That holds the holes at its back, which raises the inverse capacitance.", "errors_from_the_lines_bend_and_any_leak_alone": {"permittivity": 0.5, "inverse_capacitance_m2_per_F": 3.0}, "static_permittivity": null, "inverse_interface_capacitance_m2_per_F": null, "added_oxide_thickness_A": null, "notes_on_the_results": {"warnings": ["The gate stack's results may be inaccurate because the permittivity varies by 12.0% near the middle of the film. Use a thicker film of one material."]}}, "with_frozen_ions": {"method": "r²SCAN+rVV10, on 4×4 k-points with 0.026 eV of Fermi–Dirac smearing. A charged sheet over the film draws in 3×10¹² holes per cm², and the values come from a straight line through the potential's change in the film. The ions are frozen.", "program": "Our DFT code (PAW, 500 eV)", "known_error": "The inverse capacitance depends on the model by several m²/F. Two of CaF₂ on Si(111), with 20 and 30 Å of Si, differ by 3.2. Four of SiO₂ on Si(001), with different bonding, were nearly 5 apart in a trial, which missed our bar of 2.9. The permittivity's error is unknown here. In thicker, unstrained crystalline films on metals it was 5% too high on average.", "warnings": ["Some of these results are doubtful; see the notes after them."], "why_null": "The film is too thin or uneven for one permittivity, which varies by 6% in its middle. The inverse capacitance's own estimated error is 2.5 m²/F. This polar slab has a field of its own, stronger than the gate's. That holds the holes at its back, which raises the inverse capacitance.", "errors_from_the_lines_bend_and_any_leak_alone": {"permittivity": 0.1, "inverse_capacitance_m2_per_F": 2.0}, "electronic_permittivity": null, "inverse_interface_capacitance_m2_per_F": null, "added_oxide_thickness_A": null, "notes_on_the_results": {"warnings": ["The gate stack's results may be inaccurate because the permittivity varies by 5.7% near the middle of the film. Use a thicker film of one material."]}}, "structure": {"about": "As relaxed above.", "cell_in_the_plane_A": [[8.139, 0.0], [4.069, 7.048]], "symbols": "C C C C C C C Si Si Si Si Si Si Si C C C C C C C Si Si Si Si Si Si Si C C C C C C C Si Si Si Si Si Si Si C C C C C C C Si Si Si Si Si Si Si C C C C C C C Si Si Si Si Si Si Si C C C C C C C Si Si Si Si Si Si Si C C C C C C C Si Si Si Si Si Si Si H H H H H H H Si Si Si Si Si Si Si Si Si Si Si Si Si Si Si Si Si Si Si O O O O O O O O O O O O O O O O O O O O O O O O O O O O O O O O H H H H H", "positions_A": "1.09 1.32 23.71; 4.65 5.37 23.77; 4.12 2.23 23.70; 7.65 6.49 23.74; 6.99 3.43 23.71; 6.27 0.36 23.72; 9.94 4.31 23.72; 12.11 7.04 23.15; 3.55 3.95 23.14; 2.85 1.02 23.02; 6.43 5.13 23.16; 5.85 2.07 23.00; 9.32 5.99 23.03; 8.72 3.02 23.05; 12.18 7.04 21.23; 3.51 4.01 21.23; 2.88 1.01 21.15; 6.40 5.07 21.24; 5.83 2.03 21.14; 9.31 6.02 21.16; 8.72 3.02 21.18; 1.14 1.33 20.56; 4.65 5.37 20.60; 4.07 2.35 20.55; 7.55 6.38 20.56; 6.98 3.39 20.56; 6.39 0.33 20.55; 9.90 4.35 20.56; 1.15 1.34 18.68; 4.65 5.37 18.70; 4.07 2.35 18.67; 7.56 6.38 18.67; 6.98 3.37 18.67; 6.39 0.34 18.67; 9.89 4.36 18.68; 2.32 2.68 18.04; 5.81 6.71 18.05; 5.23 3.70 18.05; 4.65 0.67 18.04; 8.15 4.70 18.04; 7.55 1.68 18.04; 11.05 5.70 18.05; 2.32 2.68 16.15; 5.81 6.71 16.16; 5.23 3.70 16.16; 4.65 0.67 16.15; 8.14 4.70 16.15; 7.55 1.68 16.15; 11.05 5.71 16.16; 1.16 1.34 15.53; 4.65 5.37 15.53; 4.07 2.35 15.53; 7.56 6.38 15.53; 6.98 3.36 15.53; 6.39 0.34 15.53; 9.88 4.36 15.53; 1.16 1.34 13.64; 4.65 5.37 13.64; 4.07 2.35 13.64; 7.56 6.38 13.64; 6.98 3.36 13.64; 6.39 0.34 13.64; 9.88 4.36 13.64; 0.00 0.00 13.01; 3.49 4.03 13.01; 2.91 1.01 13.01; 6.39 5.04 13.01; 5.81 2.01 13.01; 9.30 6.04 13.01; 8.72 3.02 13.01; 0.00 0.00 11.12; 3.49 4.03 11.12; 2.91 1.01 11.12; 6.39 5.03 11.12; 5.81 2.01 11.12; 9.30 6.04 11.12; 8.72 3.02 11.12; 1.16 1.34 10.49; 4.65 5.37 10.49; 4.07 2.35 10.49; 7.56 6.38 10.49; 6.98 3.36 10.49; 6.39 0.34 10.49; 9.88 4.36 10.49; 1.16 1.34 8.61; 4.65 5.37 8.61; 4.07 2.35 8.61; 7.56 6.38 8.61; 6.98 3.36 8.61; 6.39 0.34 8.61; 9.88 4.36 8.61; 2.33 2.69 7.99; 5.81 6.71 7.99; 5.23 3.69 7.99; 4.65 0.67 7.99; 8.14 4.70 7.99; 7.56 1.68 7.99; 11.05 5.71 7.99; 2.33 2.69 6.50; 5.81 6.71 6.50; 5.23 3.69 6.50; 4.65 0.67 6.50; 8.14 4.70 6.50; 7.56 1.68 6.50; 11.05 5.71 6.50; 0.85 1.36 25.57; 3.93 3.04 34.29; 7.89 1.00 32.59; 2.67 1.22 32.02; 8.13 5.49 35.94; 8.30 5.59 31.82; 2.04 2.11 29.16; 4.70 0.68 27.96; 5.05 1.85 39.05; 6.91 3.76 33.53; 8.47 2.76 37.27; 3.10 1.33 36.72; 4.65 5.36 25.63; 10.00 4.06 25.57; 7.30 0.71 29.53; 10.44 5.73 34.10; 7.15 3.58 25.57; 9.84 5.22 29.14; 4.67 0.72 24.76; 8.47 4.47 26.02; 3.08 2.19 33.22; 8.93 5.07 30.46; 7.33 4.65 34.81; 4.76 0.92 26.35; 6.00 1.33 28.73; 7.86 2.47 33.29; 1.60 1.93 36.64; 3.25 4.49 34.51; 1.98 2.46 26.04; 7.55 2.05 26.04; 9.51 6.11 35.37; 1.28 0.49 32.42; 2.41 2.15 30.73; 7.24 6.77 36.41; 9.46 5.29 32.91; 7.19 1.04 31.12; 8.73 1.33 28.98; 3.15 4.88 26.17; 5.41 3.23 33.71; 3.27 1.30 28.45; 7.01 4.71 32.21; 8.51 4.40 37.08; 4.00 2.18 35.66; 4.97 6.89 26.17; 10.12 3.68 28.66; 5.80 4.30 26.17; 11.26 7.02 33.61; 3.68 1.58 38.20; 11.20 6.12 29.36; 8.90 6.12 28.16; 3.81 0.11 31.74; 4.70 1.86 40.49; 8.46 2.53 38.73; 10.12 7.84 38.78; 7.27 2.24 36.59; 5.63 3.17 38.67"}, "run_times": ["r²SCAN+rVV10 relaxation of the stack in our DFT code (161 atoms): 307 s on 32 vCPUs (AMD EPYC).", "r²SCAN+rVV10 gating of the stack with frozen ions in our DFT code (161 atoms): 511 s on 16 vCPUs (AMD EPYC).", "r²SCAN+rVV10 gating of the stack with relaxed ions in our DFT code (161 atoms): 1,020 s on 32 vCPUs (AMD EPYC)."]}